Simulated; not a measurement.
{"property": "energy of a planar fault", "host": "BN", "host_structure": "zinc-blende", "fault": "antiphase boundary on (1 1 0)", "condition": "10×10²⁰ free electrons per cm³", "series": ["The antiphase boundary on (1 1 0) in zinc-blende BN, by free carriers"], "definition": "The energy is the excess over the perfect crystal, for each unit of the fault's area. The two elements change places across the boundary, so that as built like atoms bond, as many of each. As it relaxed, its two sides moved 0.2 Å sideways from the ideal structure's. The carriers have a uniform background of opposite charge in place of dopants, in the neutral crystal's lattice. The smearing weakens their binding, and a deep level can draw only on the carriers of this short cell.", "method": "r²SCAN, with plane waves and PAW, in a periodic cell of 92 atoms with no vacuum, and two boundaries in its 59 Å. Its structure was searched for in the unstrained neutral crystal. The learned potential PET-MAD relaxed 4 shaken starts, and 4 in cells doubled in the plane. r²SCAN relaxed the ideal structure, the potential's lowest and a shake of the best, with the atoms and the cell's third vector free. No atom was added or removed. The best was then shaken and relaxed again with the free carriers, so a quite different form that this favours would be missed. The plane waves faded out smoothly about a cutoff of 510 eV, with Gaussian smearing of 0.1 eV, and energies are taken to zero width. It was relaxed on 20×14×1 k-points, and its energy is on 40×28×2. The DFT code's search for lower electronic states ran on each final structure, on the coarser mesh, and included magnetic ones. HSE06, PBEsol and LDA repeated it as single points on r²SCAN's structures, at 480, 480 and 480 eV. The structures were scaled by 0.999 for PBEsol and 0.992 for LDA, which brings the pure host to that functional's own volume. HSE06 took the coarser mesh, and its energies add r²SCAN's change from that to the finer one. There is no spin–orbit coupling, and no vibration or temperature. Neighbours are listed out to 1.91 Å, or to 1.22 times the nearest one's distance if that is more.", "known_errors": "Boundaries of this sort haven't been checked against measurements. Cells half as long again moved 14 faults' energies by 1.2 mJ/m² (0.5%) on average, and at most by 9 (2.5%). A search with about three times the starts changed none of 19 boundaries drawn at random. The effect of strain or of carriers hasn't been checked against measurements.", "fault_energy_mJ_per_m2": {"r2SCAN": 6143, "HSE06": 6118, "PBEsol": 5811, "LDA": 5980}, "agreement": "The methods agree on the sign. They span 332, or 6% of their mean size.", "at_the_fault_r2SCAN": {"energy_for_each_cell_of_the_plane_meV": 3532.7, "area_of_that_cell_ang2": 9.21, "on_the_coarser_mesh_mJ_per_m2": 6143, "expansion_along_the_normal_ang": 0.082, "nearest_inequivalent_atoms": [{"element": "N", "height_ang": -4.51, "neighbours_ang": "4 B at 1.561", "bader_charge_e": -2.27}, {"element": "B", "height_ang": -4.5, "neighbours_ang": "2 N at 1.562, 2 N at 1.568", "bader_charge_e": 2.26}, {"element": "B", "height_ang": -3.23, "neighbours_ang": "1 N at 1.547, 3 N at 1.563", "bader_charge_e": 2.26}, {"element": "N", "height_ang": -3.22, "neighbours_ang": "2 B at 1.563, 1 B at 1.569, 1 B at 1.575", "bader_charge_e": -2.26}, {"element": "N", "height_ang": -1.98, "neighbours_ang": "1 B at 1.547, 3 B at 1.554", "bader_charge_e": -2.28}, {"element": "B", "height_ang": -1.94, "neighbours_ang": "2 N at 1.555, 1 N at 1.575, 1 N at 1.582", "bader_charge_e": 2.26}, {"element": "N", "height_ang": -0.68, "neighbours_ang": "1 N at 1.537, 3 B at 1.581", "bader_charge_e": -1.54}, {"element": "B", "height_ang": -0.67, "neighbours_ang": "1 N at 1.553, 2 N at 1.580, 1 B at 1.688", "bader_charge_e": 1.52}]}, "perfect_crystal_r2SCAN": {"space_group": "F-43m (216)", "unstrained_cell_to_which_the_indices_refer": {"a_ang": 3.61, "b_ang": 3.61, "c_ang": 3.61, "alpha": 90.0, "beta": 90.0, "gamma": 90.0}, "bulk_modulus_at_fixed_shape_and_sites_GPa": 391, "unstrained_gap_eV": 5.0, "atoms": [{"element": "B", "neighbours_ang": "4 N at 1.563", "bader_charge_e": 2.26}, {"element": "N", "neighbours_ang": "4 B at 1.563", "bader_charge_e": -2.27}]}, "structure_r2SCAN": {"space_group": "Pmma (51)", "cell_ang": [[2.552, 0.0, 0.0], [0.0, 3.61, 0.0], [0.0, 0.0, 58.871]], "atoms_ang": ["B 1.276 1.922 0.557", "N 0.000 2.824 0.557", "B 0.000 0.116 1.833", "N 1.276 1.019 1.833", "B 1.276 1.921 3.109", "N 0.000 2.824 3.109", "B 0.000 0.116 4.385", "N 1.276 1.019 4.385", "B 1.276 1.921 5.661", "N 0.000 2.824 5.661", "B 0.000 0.117 6.939", "N 1.276 1.019 6.937", "B 1.276 1.921 8.214", "N 0.000 2.824 8.215", "B 0.000 0.119 9.494", "N 1.276 1.020 9.486", "B 1.276 1.920 10.763", "N 0.000 2.823 10.775", "B 0.000 0.132 12.054", "N 1.276 1.020 12.021", "B 1.276 1.864 13.325", "N 0.000 2.795 13.321", "N 0.000 -0.087 14.675", "B 1.276 0.844 14.671", "N 1.276 1.688 15.975", "B 0.000 2.575 15.943", "N 0.000 -0.115 17.221", "B 1.276 0.787 17.233", "N 1.276 1.687 18.510", "B 0.000 2.588 18.502", "N 0.000 -0.116 19.781", "B 1.276 0.787 19.783", "N 1.276 1.688 21.060", "B 0.000 2.591 21.057", "N 0.000 -0.116 22.335", "B 1.276 0.786 22.335", "N 1.276 1.689 23.611", "B 0.000 2.591 23.611", "N 0.000 -0.116 24.887", "B 1.276 0.786 24.887", "N 1.276 1.689 26.164", "B 0.000 2.591 26.163", "N 0.000 -0.116 27.440", "B 1.276 0.786 27.440", "N 1.276 1.688 28.716", "B 0.000 2.591 28.716", "N 0.000 -0.116 29.992", "B 1.276 0.786 29.992", "N 1.276 1.689 31.268", "B 0.000 2.591 31.268", "N 0.000 -0.116 32.544", "B 1.276 0.786 32.544", "N 1.276 1.689 33.820", "B 0.000 2.591 33.821", "N 0.000 -0.116 35.097", "B 1.276 0.786 35.097", "N 1.276 1.688 36.372", "B 0.000 2.591 36.374", "N 0.000 -0.116 37.651", "B 1.276 0.787 37.649", "N 1.276 1.687 38.922", "B 0.000 2.588 38.930", "N 0.000 -0.115 40.211", "B 1.276 0.787 40.199", "N 1.276 1.688 41.457", "B 0.000 2.575 41.489", "N 0.000 -0.087 42.757", "B 1.276 0.844 42.761", "B 1.276 1.864 44.106", "N 0.000 2.795 44.110", "B 0.000 0.132 45.378", "N 1.276 1.020 45.410", "B 1.276 1.920 46.668", "N 0.000 2.823 46.656", "B 0.000 0.119 47.937", "N 1.276 1.020 47.945", "B 1.276 1.921 49.218", "N 0.000 2.824 49.216", "B 0.000 0.117 50.493", "N 1.276 1.019 50.495", "B 1.276 1.921 51.770", "N 0.000 2.824 51.770", "B 0.000 0.116 53.046", "N 1.276 1.019 53.047", "B 1.276 1.921 54.323", "N 0.000 2.824 54.323", "B 0.000 0.116 55.599", "N 1.276 1.019 55.599", "B 1.276 1.922 56.875", "N 0.000 2.824 56.875", "B 0.000 0.116 58.151", "N 1.276 1.019 58.151"]}, "notes_on_the_results": {"doubts": ["In HSE06 the DFT code warned of excitonic_instability. That is a numerical caution on a cell with little or no gap, and not a finding."]}, "run_times": ["r²SCAN relaxation of the perfect crystal, in the DFT code (2 atoms): 6 s on 8 vCPUs (AMD EPYC).", "a search of a boundary's structures on the learned potential PET-MAD (92 atoms): 95 s on 16 vCPUs (AMD EPYC).", "r²SCAN relaxation of a fault, with single points of it and of the perfect crystal, in the DFT code (92 atoms): 1,426 s on 16 vCPUs (AMD EPYC).", "r²SCAN relaxation of a fault under its strain or carriers, with single points of it and of the perfect crystal, in the DFT code, in which at least one calculation stopped for want of memory (92 atoms): 5,712 s on 16 vCPUs (Intel Xeon).", "HSE06 single points on r²SCAN's structures, in the DFT code (92 atoms): 1,790 s on 32 vCPUs (Intel Xeon).", "PBEsol search for the perfect crystal's volume, in the DFT code (2 atoms): 4 s on 8 vCPUs (AMD EPYC).", "PBEsol single points on r²SCAN's structures, in the DFT code, 2 runs (92 atoms): 147 to 202 s each on 32 vCPUs (AMD EPYC, Intel Xeon).", "LDA search for the perfect crystal's volume, in the DFT code (2 atoms): 3 s on 8 vCPUs (AMD EPYC).", "LDA single points on r²SCAN's structures, in the DFT code, 2 runs (92 atoms): 156 to 161 s each on 32 vCPUs (AMD EPYC, Intel Xeon)."]}